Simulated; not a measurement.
{"formula": "Sr2Sb2O5", "space_group": "Pnma", "property": "band gap", "method": {"name": "HSE06, without phonons or spin–orbit coupling, but for the values that name the coupling", "program": "dft", "known_error": "In our tests on 31 oxides and halides of Zn, Cd, Ga, In, Ge, Sn or Sb, HSE06's gap was nearly always narrower than the measured one, by 0.55 eV on average."}, "notes": ["HSE06's band edges were sought on its k-mesh, at points where the ground state's bands lie at or near their edges, and where its own levels pointed to a narrower gap. So a place that symmetry doesn't fix is usually taken from those bands, and is only rough.", "The change that spin–orbit coupling makes to the gap is from HSE06 made self-consistent with it.", "Coordinates of k are in the reciprocal axes of the conventional cell."], "values": {"band_gap_eV": 3.09, "gap_type": "indirect", "valence_top_at": "Γ", "conduction_bottom_at": "near k = (0, 0.3, 0)", "least_direct_gap_eV": 3.22, "least_direct_gap_at": "near k = (0, 0.21, 0)", "band_gap_with_spin_orbit_eV": 3.09, "least_direct_gap_with_spin_orbit_eV": 3.23}, "structure": {"cell": {"a": 14.174, "b": 6.091, "c": 7.637}, "sites": [["Sr", "4c", 0.0616, 0.25, 0.1245], ["Sr", "4c", 0.0702, 0.25, 0.6261], ["Sb", "4c", 0.3154, 0.25, 0.3777], ["Sb", "4c", 0.3207, 0.25, 0.8765], ["O", "4c", 0.2724, 0.25, 0.6286], ["O", "8d", 0.0864, 0.5181, 0.3693], ["O", "8d", 0.0915, 0.5183, 0.8806]], "relaxed_in": "r²SCAN", "starting_structure": "a guess, made by putting other elements into another crystal's structure, and relaxing or resizing it with learned potentials"}, "ground_state": {"method": "r²SCAN", "program": "dft", "energy_above_hull_meV_per_atom": 0, "band_gap_eV": 2.57, "band_gap_with_spin_orbit_eV": 2.57, "magnetic_order": "none"}, "run_times": {"this_property": ["HSE06 single point with band energies (36 atoms, 18 k-points, bands at 4 k-points): 33 s on 32 vCPUs (AMD EPYC).", "HSE06 single point with band energies (36 atoms, 8 k-points, bands at 2 k-points): 32 s on 16 vCPUs (AMD EPYC).", "HSE06+SOC single point with band energies (36 atoms, 8 k-points, bands at 2 k-points): 2.4 min on 32 vCPUs (AMD EPYC).", "Together these used 1.7 vCPU-hours."]}}